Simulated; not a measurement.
{"title": "Ordered monolayers of R–SH (R = octyl) on bare Re(0001)", "method": "Plane-wave PAW DFT in VASP 6.6.1, at 0 K with no vibrations. rev-vdW-DF2 relaxed the structures, and r²SCAN+rVV10, optB88-vdW and BEEF-vdW are single points on those. The three vdW-DFs use VASP's recommended PAW datasets at 500 eV, and r²SCAN+rVV10 harder ones at 600 eV. The single points have real-space projectors, a dipole correction and on a metal a finer mesh of k-points than the relaxations. Smearing is Gaussian, of 0.15 eV on a metal and otherwise 0.03, and energies are extrapolated to none. At each density, rigid molecules with extended chains were packed from random starts, the learned potential PET-MAD-S with D3 relaxed and varied the best of those, and DFT relaxed the lowest few. The free molecule is the lowest of up to four conformers, with its chain extended. Where a layer seemed to lie too high it had a further start, which was built from a like layer with another tail or on a like face, or came from a longer search on the potential.", "known_errors": "This kind of calculation missed our marks against measured monolayers, each of which was compared at its measured density, or else at the one with the lowest energy per molecule. For 33 layers the change of work function was off by 0.5 to 0.6 eV (69 to 87%, by the functional), mostly too negative, which is about as poor as guessing one value. Only 8 of those were measured from a clean face, and there rev-vdW-DF2 was off by 0.4 eV (56%). The tilts of 22 were off by 23° (109%), mostly too large. The thicknesses of 13 were off by 18%, and the densities of 18 by 19%, both mostly too small. The energies are unchecked. A second, harder search of 55 random layers found a packing over 0.1 eV lower for 3 of them, by up to 0.3 eV (16%). It moved their changes of work function, which depend strongly on the packing, by about 0.14 eV (12%) on average, and by up to 1.6 eV. Finer k-points moved 16 layers' energies by at most 0.02 eV (0.3% on average). The layer is a perfect crystal with at most three molecules in its cell, on a flat face. So small a cell can space the heads unevenly, which overstates a layer's crowding. A real layer has disordered chains, domains and pinholes, and may rebuild the face, as thiolates do on Cu, Ag and Au by binding adatoms. The search started from the stated form of the head, with acidic protons free to move, so another form may be lower. No barrier to forming the layer, or to its falling apart, was calculated. The energies leave out the entropy that a gas loses on binding, and any solvent, so they don't by themselves say which density forms. ", "face": {"name": "bare Re(0001)", "made": "The slab was cut from the bulk crystal, with 4 atomic layers. The lowest 2 are held at the bulk's places. It keeps the lattice constants of r²SCAN+rVV10, and was relaxed again in each layer's own cell."}, "molecule": {"formula": "C₈H₁₈S", "smiles": "SCCCCCCCC", "R": "octyl"}, "equation": "R–SH → RS* + ½ H₂", "notation": "* marks what is on the face, and a negative energy is downhill from the clean face and the gas. A tilt is from the face's normal, and the thickness runs from the clean face's highest atom to each molecule's highest, both other than H, and is averaged over the cell's molecules. The change of work function is that of the vacuum level over the face, against that under the slab.", "layers": [{"molecules_per_nm²": 5.08, "area_per_molecule_Å²": 19.7, "molecules_in_the_cell": 1, "k_points": "10×10", "energy_of_the_equation_per_molecule_eV": {"rev-vdW-DF2": -2.53, "r²SCAN+rVV10": -2.64, "optB88-vdW": -2.69, "BEEF-vdW": -2.04}, "energy_per_area_in_rev-vdW-DF2_eV_per_nm²": -12.9, "change_of_work_function_eV": {"rev-vdW-DF2": -1.74, "r²SCAN+rVV10": -1.77, "optB88-vdW": -1.67, "BEEF-vdW": -1.58}, "work_function_of_the_clean_slab_eV": {"rev-vdW-DF2": 5.26, "r²SCAN+rVV10": 5.16, "optB88-vdW": 5.25, "BEEF-vdW": 5.22}, "tilt_of_each_tail_degrees": [22], "thickness_Å": 11.3, "gauche_bonds_within_the_cell's_tails": 0, "each_molecule's_bonds_to_the_face_Å": ["S–Re 2.41, S–Re 2.42, S–Re 2.97"], "packings_relaxed_with_the_potential": 51, "DFT's_other_packings_above_it_eV_per_molecule": [0.0, 0.03]}, {"molecules_per_nm²": 4.36, "area_per_molecule_Å²": 22.9, "molecules_in_the_cell": 2, "k_points": "4×9", "energy_of_the_equation_per_molecule_eV": {"rev-vdW-DF2": -2.69, "r²SCAN+rVV10": -2.85, "optB88-vdW": -2.83, "BEEF-vdW": -2.14}, "energy_per_area_in_rev-vdW-DF2_eV_per_nm²": -11.7, "change_of_work_function_eV": {"rev-vdW-DF2": -1.67, "r²SCAN+rVV10": -1.71, "optB88-vdW": -1.61, "BEEF-vdW": -1.53}, "work_function_of_the_clean_slab_eV": {"rev-vdW-DF2": 5.28, "r²SCAN+rVV10": 5.17, "optB88-vdW": 5.26, "BEEF-vdW": 5.23}, "tilt_of_each_tail_degrees": [40, 39], "thickness_Å": 9.9, "gauche_bonds_within_the_cell's_tails": 0, "each_molecule's_bonds_to_the_face_Å": ["S–Re 2.41, S–Re 2.42, S–Re 2.84", "S–Re 2.43, S–Re 2.43"], "packings_relaxed_with_the_potential": 80, "DFT's_other_packings_above_it_eV_per_molecule": [0.05, 0.13]}, {"molecules_per_nm²": 3.81, "area_per_molecule_Å²": 26.2, "molecules_in_the_cell": 1, "k_points": "9×9", "energy_of_the_equation_per_molecule_eV": {"rev-vdW-DF2": -2.75, "r²SCAN+rVV10": -2.93, "optB88-vdW": -2.89, "BEEF-vdW": -2.22}, "energy_per_area_in_rev-vdW-DF2_eV_per_nm²": -10.5, "change_of_work_function_eV": {"rev-vdW-DF2": -1.66, "r²SCAN+rVV10": -1.71, "optB88-vdW": -1.61, "BEEF-vdW": -1.51}, "work_function_of_the_clean_slab_eV": {"rev-vdW-DF2": 5.29, "r²SCAN+rVV10": 5.19, "optB88-vdW": 5.26, "BEEF-vdW": 5.24}, "tilt_of_each_tail_degrees": [47], "thickness_Å": 8.9, "gauche_bonds_within_the_cell's_tails": 0, "each_molecule's_bonds_to_the_face_Å": ["S–Re 2.40, S–Re 2.41, S–Re 3.07"], "packings_relaxed_with_the_potential": 58, "DFT's_other_packings_above_it_eV_per_molecule": [0.08, 0.12]}], "between_the_densities": {"molecules_per_nm²_with_the_lowest_energy_per_molecule": {"rev-vdW-DF2": 3.81, "r²SCAN+rVV10": 3.81, "optB88-vdW": 3.81, "BEEF-vdW": 3.81}, "one_density_is_within_0.05_eV_of_the_lowest_in_every_method": true, "energy_of_each_added_molecule_eV": {"from 3.81 to 4.36 per nm²": {"rev-vdW-DF2": -2.3, "r²SCAN+rVV10": -2.3, "optB88-vdW": -2.4, "BEEF-vdW": -1.6}, "from 4.36 to 5.08 per nm²": {"rev-vdW-DF2": -1.6, "r²SCAN+rVV10": -1.4, "optB88-vdW": -1.8, "BEEF-vdW": -1.4}}, "note": "An added molecule's energy is a small difference between two layers, which magnifies their errors several times."}, "structure_of_one_layer": {"molecules_per_nm²": 5.08, "cell_Å": [[-0.0, 4.766, 0.0], [-4.127, -2.383, 0.0], [0.0, 0.0, 36.0]], "atoms_Å": ["Re 0.00 1.59 1.00 held", "Re -2.75 -1.59 3.23 held", "Re -0.01 1.59 5.52", "Re -2.78 3.21 7.70", "Re -2.75 1.59 1.00 held", "Re -1.38 0.79 3.23 held", "Re -2.75 1.60 5.57", "Re -1.36 0.76 7.70", "Re -1.38 -0.79 1.00 held", "Re 0.00 3.18 3.23 held", "Re -1.39 3.97 5.53", "Re -4.13 0.80 7.60", "S 1.85 4.26 9.65", "C 0.55 3.57 10.77", "C 1.21 2.70 11.83", "C 0.34 2.53 13.08", "C 1.03 1.68 14.15", "C 0.24 1.58 15.46", "C 0.98 0.80 16.55", "C 0.24 0.76 17.88", "C 1.03 0.05 18.98", "H -0.23 3.01 10.22", "H 0.06 4.47 11.20", "H 2.17 3.16 12.13", "H 1.46 1.72 11.39", "H -0.63 2.08 12.81", "H 0.11 3.53 13.50", "H 2.03 2.11 14.37", "H 1.22 0.67 13.76", "H 0.02 2.60 15.83", "H -0.74 1.11 15.27", "H 1.17 -0.23 16.19", "H 1.98 1.26 16.70", "H -0.73 0.25 17.74", "H -0.00 1.79 18.20", "H 1.98 0.58 19.19", "H 0.47 0.00 19.93", "H 1.29 -0.98 18.69"]}, "run_times": ["rev-vdW-DF2 relaxation of a molecule in VASP, with the learned potential PET-MAD-S choosing the steps, 2 runs (27 atoms): 268 to 273 s each on 32 vCPUs (AMD EPYC).", "single points of a molecule in VASP, in rev-vdW-DF2, optB88-vdW, BEEF-vdW (27 atoms): 271 s on 32 vCPUs (AMD EPYC).", "single points of a molecule in VASP, in r²SCAN+rVV10 (27 atoms): 659 s on 32 vCPUs (AMD EPYC).", "rev-vdW-DF2 relaxation of a molecule in VASP, with the learned potential PET-MAD-S choosing the steps (2 atoms): 160 s on 8 vCPUs (AMD EPYC).", "single points of a molecule in VASP, in rev-vdW-DF2, optB88-vdW, BEEF-vdW (2 atoms): 206 s on 8 vCPUs (AMD EPYC).", "single points of a molecule in VASP, in r²SCAN+rVV10 (2 atoms): 183 s on 8 vCPUs (AMD EPYC).", "search over packings with the learned potential PET-MAD-S and D3, 2 runs (38 to 42 atoms): 117 to 136 s each on 16 vCPUs (AMD EPYC, Intel Xeon).", "rev-vdW-DF2 relaxation in VASP, with the learned potential PET-MAD-S choosing the steps, 14 runs (12 to 42 atoms): 451 to 7,969 s each on 16 vCPUs (AMD EPYC, Intel Xeon).", "single points in VASP, in rev-vdW-DF2, optB88-vdW, BEEF-vdW, 7 runs (12 to 42 atoms): 1,670 to 3,283 s each on 16 vCPUs (AMD EPYC, Intel Xeon).", "single points in VASP, in r²SCAN+rVV10, 6 runs (12 to 80 atoms): 1,758 to 4,407 s each on 32 vCPUs (AMD EPYC, Intel Xeon).", "single points in VASP, in rev-vdW-DF2, with spin, 2 runs (38 to 42 atoms): 832 to 974 s each on 16 vCPUs (AMD EPYC, Intel Xeon).", "search over packings with the learned potential PET-MAD-S and D3 (80 atoms): 375 s on 32 vCPUs (AMD EPYC).", "rev-vdW-DF2 relaxation in VASP, with the learned potential PET-MAD-S choosing the steps, 4 runs (80 atoms): 2,098 to 8,520 s each on 32 vCPUs (AMD EPYC, Intel Xeon).", "single points in VASP, in rev-vdW-DF2, optB88-vdW, BEEF-vdW (80 atoms): 7,600 s on 32 vCPUs (AMD EPYC).", "single points in VASP, in rev-vdW-DF2, with spin (80 atoms): 1,821 s on 32 vCPUs (AMD EPYC)."]}